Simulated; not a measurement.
{"title": "Electromigration barriers: the Si vacancy in Pd2Si", "crystal": {"formula": "Pd2Si", "structure": "Fe2P type", "space group": "P-62m (189)", "r²SCAN conventional cell's edges in Å, and its angles": [6.471, 6.471, 3.501, 90.0, 90.0, 120.0]}, "method": "Plane-wave PAW DFT in our DFT code, in a periodic cell of 108 sites, at the perfect crystal's lattice at 0 K, with no spin–orbit coupling or zero-point energy. The learned potential PET-MAD proposed the starting structures, and gives none of the values. Structures and vibrations are r²SCAN's, without spin, with 0.25 eV of Gaussian smearing and k-points about 0.22 Å⁻¹ apart. Energies are single points on an interpolated mesh that is three times as fine, extrapolated from 0.15 eV of smearing to none, each with a search for lower electronic and magnetic states at 0.32 Å⁻¹. PBEsol and RPBE take those structures, scaled to their own volumes of the crystal. The smooth cutoff's middle is 390 eV in r²SCAN and 360 eV in the others. Each energy is corrected to zero pressure, by r²SCAN's stress and bulk modulus. The vibrations of form 2 and form 3 were run separately, in 10 minutes on an H100, and aren't among its listed runs.", "lab_check": "This method missed its lab check. The main method differed from the measured values of 12 energies of vacancies' formation and migration by 12% on average; 5 elements' activation energies of self-diffusion by 3% on average; 5 elements' diffusion coefficients at high temperatures by a factor of 6.9 on average (all too low); 7 tracers' activation energies in compounds by 27% on average (5 too high); and 4 tracers' diffusion coefficients in compounds by a factor of 110 on average (all too low). Those are in Al, Co, Cu, Mo, MoSi2, Ni2Si, Ni3Al, NiAl, TiAl and W, and we found no firm value for Ru, Rh or Ir. Only the compounds' tracers were outside our limits. Compounds were taken as exactly stoichiometric, though a slight excess of one element can move their energies by more than these misses.", "our_tests": "In r²SCAN, in five or six crystals of high symmetry, cells of over twice the size moved 24 single defects' formation energies by 2% on average (0.13 eV at most), and 10 vacancies' barriers by 2% (0.08 eV). One of those cells' 9 searches for an interstitial missed its lowest form, by 0.2 eV. Denser k-points moved such energies by under 1% on average, and prefactors by up to threefold. A second search, on another potential, repeated 20 of 20 defects' barriers, and VASP's single points differed on 13 by under 1% on average (0.04 eV at most). A search can still miss a lower form or route. ", "about": "As this defect travels it carries 1 Si atom the other way. A migration barrier is the highest saddle of the lowest route found on which the defect advances without end, over the lowest form that has the same atoms, which needn't lie on that route. How much it carries depends on its number too, so the activation energy adds its formation energy, with atoms taken from or given to the bulk. That is an effective energy at 300 °C, with the chemical potentials that the bulk's single defects set at the exact composition. Rates are from classical harmonic transition-state theory, with the forms in equilibrium with each other, and are poor for barriers under about 0.15 eV. All methods use r²SCAN's vibrations of all the free atoms, in which any mode under 0.3 THz counts as that, but for a saddle's unstable one. Diffusion is that of a walk on the listed hops. A hop with no prefactor of its own takes that of r²SCAN's limiting one, and a form with no vibrations of its own takes the entropy of r²SCAN's lowest. The walk's count of parallel paths can be threefold off. The temperatures stand for a working chip, an accelerated test and the hottest step in making its wiring, at zero pressure. The current's force isn't calculated here. Lengths are in Å, volumes in Å³, charges in e and moments in μB. Directions have three indices. Bader charges are rough, and are left out where the program found their basins unstable.", "search": {"about": "The potential tried hops of near atoms of either element into an empty site, and of two in a chain where one alone fell back. The defect had to stay within about 5 Å across, with at most three further misplaced atoms or empty sites. It sought no saddle over 7 eV. r²SCAN screened the likely hops by single points, and refined the lowest routes by climbing-image elastic bands.", "on the potential": {"forms": 16, "elastic bands": 73}, "in r²SCAN": {"single points": 8, "relaxations": 5, "elastic bands": 3}}, "effective formation energy of its lowest form, eV": {"r²SCAN": 1.46, "PBEsol": 1.76, "RPBE": 1.32, "spread": "0.44 eV, or 29% of their mean size"}, "supercell": [[0.0, -11.2088, 0.0], [9.7071, 5.6044, 0.0], [0.0, 0.0, 14.0048]], "perfect crystal, in r²SCAN": {"Si": {"mean Bader charge": 0.78, "mean Bader volume": 10.82}, "Pd": {"mean Bader charge": -0.39, "mean Bader volume": 15.75}}, "forms, with energies over each method's lowest": [{"form": 1, "energy, eV": {"r²SCAN": 0.0, "PBEsol": 0.08, "RPBE": 0.0}, "in r²SCAN": {"parts": [{"part": "Si vacancy", "site's multiplicity and symmetry": "2, -6..", "neighbours": {"Pd": "3 at 2.27, 6 at 2.89"}, "neighbours in the perfect cell": {"Pd": "3 at 2.41, 6 at 2.65"}, "neighbours' mean Bader charges": {"Pd": -0.43}}], "other atoms far off any site, with that distance": [["Si", 1.12], ["Si", 1.12]], "structure": {"elements, in order": "Si35Pd72", "positions": [[6.467, -3.7364, 0.0482], [3.2433, -5.5709, 1.7364], [3.2354, -1.868, 3.4998], [6.4703, -3.7302, 3.5011], [3.2434, -5.5706, 5.2658], [3.2354, -1.8683, 8.1193], [6.4668, -3.7361, 6.9542], [3.2369, -5.5901, 8.7628], [3.2357, -1.8684, 12.889], [6.4497, -3.7585, 10.5035], [3.2371, -5.5902, 12.244], [-0.0002, -7.4727, 0.051], [3.2377, 1.8643, 0.0482], [0.0248, -0.0238, 1.7364], [-0.0001, -7.4727, 3.5014], [3.2307, 1.8643, 3.5012], [0.0252, -0.0238, 5.2658], [-0.0001, -7.4727, 6.9511], [3.2378, 1.8642, 6.9541], [0.0115, -0.0083, 8.7628], [0.0, -7.4727, 10.5031], [3.2657, 1.8604, 10.5037], [0.0115, -0.0086, 12.2441], [6.4712, 3.7362, 0.0002], [0.0019, -3.7327, 0.0481], [6.4382, -0.01, 1.7364], [6.4713, 3.7362, 3.5027], [0.0055, -3.7386, 3.5011], [6.438, -0.0103, 5.2658], [6.4713, 3.7363, 7.0039], [0.0019, -3.7326, 6.954], [6.4581, -0.006, 8.7629], [6.4713, 3.7364, 10.504], [-0.0088, -3.7066, 10.5036], [6.4581, -0.006, 12.2441], [7.9939, -5.6444, -0.0024], [1.0087, -1.4576, -0.0381], [3.9931, -4.0021, -0.0383], [5.7581, -5.4898, 1.7241], [1.8061, -3.4651, 1.7894], [5.3328, -2.3076, 1.7895], [7.9811, -5.6591, 3.5012], [0.905, -1.4374, 3.5009], [4.0273, -4.1017, 3.5009], [5.7578, -5.4895, 5.2783], [1.806, -3.4648, 5.2126], [5.333, -2.3078, 5.2126], [7.9939, -5.6441, 7.0044], [1.009, -1.4575, 7.0408], [3.9929, -4.0015, 7.0407], [5.7599, -5.5356, 8.7575], [1.6931, -3.5614, 8.7388], [5.4729, -2.3572, 8.739], [7.987, -5.6342, 10.5034], [1.0063, -1.4376, 10.5031], [3.9767, -4.0138, 10.5033], [5.76, -5.536, 12.2491], [1.6935, -3.561, 12.2683], [5.4729, -2.3574, 12.2683], [4.7048, -0.1453, -0.0383], [7.3834, -1.4321, 0.0323], [0.7839, -9.703, 0.0324], [2.5674, 0.1679, 1.7895], [8.3543, -3.4415, 1.7665], [2.0388, -7.8576, 1.7665], [4.7739, -0.0655, 3.5009], [7.387, -1.4298, 3.5009], [0.7802, -9.7011, 3.501], [2.5675, 0.1676, 5.2126], [8.3546, -3.4413, 5.2356], [2.0386, -7.8573, 5.2356], [4.7044, -0.1457, 7.0407], [7.3833, -1.4321, 6.97], [0.7842, -9.7031, 6.9698], [2.5405, 0.3138, 8.7389], [8.3645, -3.4212, 8.7379], [2.0166, -7.859, 8.7378], [4.7231, -0.1534, 10.5035], [7.3907, -1.4297, 10.5036], [0.7785, -9.698, 10.5037], [2.5404, 0.3132, 12.2684], [8.3641, -3.4215, 12.2692], [2.0174, -7.8595, 12.2692], [1.5393, -5.6786, 0.0321], [4.1268, -7.0678, -0.0021], [7.2929, 1.5034, -0.0023], [9.0208, 0.09, 1.7665], [5.1108, 2.1273, 1.724], [8.5444, 3.3627, 1.7239], [1.5395, -5.6827, 3.501], [4.1458, -7.0717, 3.5012], [7.2868, 1.5218, 3.5012], [9.0207, 0.0896, 5.2356], [5.1107, 2.127, 5.2783], [8.5448, 3.3627, 5.2784], [1.5393, -5.6784, 6.9698], [4.1267, -7.0679, 7.0043], [7.293, 1.5033, 7.0043], [9.0332, 0.0718, 8.7379], [5.1496, 2.1518, 8.7572], [8.5032, 3.3842, 8.7573], [1.5377, -5.6859, 10.5037], [4.1216, -7.0791, 10.5032], [7.305, 1.5047, 10.5034], [9.0331, 0.0722, 12.2691], [5.1493, 2.1519, 12.2495], [8.5038, 3.3838, 12.2494]]}}}, {"form": 2, "energy, eV": {"r²SCAN": 0.02, "PBEsol": 0.0, "RPBE": 0.0}, "in r²SCAN": {"parts": [{"part": "Si vacancy", "site's multiplicity and symmetry": "2, -6.."}], "other atoms far off any site, with that distance": [["Si", 1.75]], "its vibrations' entropy over form 1's, with thermal expansion, in k": 3.4, "its share of these defects at 300 °C": 0.95}}, {"form": 3, "energy, eV": {"r²SCAN": 0.49, "PBEsol": 0.16, "RPBE": 0.4}, "in r²SCAN": {"parts": [{"part": "Si vacancy", "site's multiplicity and symmetry": "1, -62m"}], "its vibrations' entropy over form 1's, with thermal expansion, in k": 7.1, "note": "It has an unstable vibration, of 0.45i THz, and so may not be a minimum, though that counts here as a soft, stable one."}}], "hops, with energies likewise": [{"hop": 1, "from form": 2, "to form": 1, "moves": ["Si goes 0.89 Å along about ⟨001⟩, from Si's site to off the sites", "Si goes 0.64 Å along about ⟨001⟩"], "saddle, eV": {"r²SCAN": 0.01, "PBEsol": 0.05, "RPBE": 0.01}, "r²SCAN Vineyard prefactor from form 1, THz": 4.5}, {"hop": 2, "from form": 2, "to form": 3, "moves": ["Si goes 4.07 Å, from Si's site to Si's site", "Si goes 1.7 Å along about ⟨001⟩, from off the sites to Si's site", "Pd swings aside and back"], "saddle, eV": {"r²SCAN": 2.11, "PBEsol": 2.13, "RPBE": 1.88}, "r²SCAN Vineyard prefactor from form 1, THz": 0.79}], "directions": {"in the basal plane": {"the hops in one period of r²SCAN's route, each in some orientation and sense": [2, 2], "limiting hop": {"r²SCAN": 2, "PBEsol": 2, "RPBE": 2}, "migration barrier, eV": {"r²SCAN": 2.11, "PBEsol": 2.13, "RPBE": 1.88, "spread": "0.25 eV, or 12% of their mean size"}, "activation energy, with its formation, eV": {"r²SCAN": 3.57, "PBEsol": 3.89, "RPBE": 3.2, "spread": "0.69 eV, or 19% of their mean size"}, "r²SCAN migration volume": 2.9, "rates": {"r²SCAN unstable mode, i THz": 2.9, "r²SCAN Vineyard prefactor from form 1, in the fixed cell, THz": 0.79, "prefactor with thermal expansion, as used, THz": 5.2, "prefactor in a method with another limiting hop or lowest form, from r²SCAN's vibrations of those, with thermal expansion, as used, THz": {"PBEsol": 0.17, "RPBE": 0.17}, "log10 of the passages over one such saddle each way, per second, over the number of defects in the lowest form": {"100 °C": {"r²SCAN": -15.8, "PBEsol": -17.5, "RPBE": -14.1, "spread": 3.4}, "300 °C": {"r²SCAN": -5.9, "PBEsol": -7.5, "RPBE": -5.3, "spread": 2.2}, "400 °C": {"r²SCAN": -3.1, "PBEsol": -4.7, "RPBE": -2.8, "spread": 1.9}}}, "log10 of the defect's own diffusion coefficient at 300 °C, in cm²/s": {"r²SCAN": -21.9, "PBEsol": -22.4, "RPBE": -20.0}, "doubts": ["Some of these results are doubtful; see the notes after them."], "limiting saddle, in r²SCAN": {"moving atoms": [{"element": "Si", "off the straight line": 0.83, "neighbours": {"Pd": "2 at 2.27, 1 at 2.39, 1 at 2.61, 1 at 2.80", "Si": "1 at 2.67"}, "Bader charge": 1.02, "Bader volume": 12.5}, {"element": "Si", "off the straight line": 0.12, "neighbours": {"Pd": "1 at 2.39, 1 at 2.43, 1 at 2.47, 1 at 2.54, 1 at 2.56, 1 at 2.58, 1 at 2.60, 1 at 2.69", "Si": "1 at 2.67"}, "Bader charge": 0.72, "Bader volume": 11.2}, {"element": "Pd", "off the straight line": 0.73, "neighbours": {"Si": "1 at 2.28, 1 at 2.41, 1 at 2.43", "Pd": "2 at 2.73, 1 at 2.75, 3 at 2.79"}, "Bader charge": -0.71, "Bader volume": 16.9}], "structure": {"elements, in order": "Si35Pd72", "positions": [[6.4586, -3.7186, 0.0657], [3.2484, -5.6986, 1.7153], [3.2878, -1.8424, 3.3558], [6.4884, -3.7188, 3.5226], [3.2634, -5.5983, 5.2686], [3.2667, -1.8474, 6.9703], [6.4711, -3.73, 6.9828], [3.2812, -5.6692, 8.8404], [3.2531, -1.7847, 10.4139], [6.4392, -3.749, 10.5198], [2.8092, -3.4578, 12.4506], [0.0613, -7.48, 0.0166], [3.2847, 1.8297, -0.1281], [0.0919, 0.0564, 1.7575], [0.0231, -7.485, 3.6061], [3.2523, 1.857, 3.5285], [0.0119, -0.0291, 5.2677], [0.0105, -7.4885, 6.9361], [3.2615, 1.8884, 7.0297], [0.0278, 0.0651, 8.7523], [0.0357, -7.4956, 10.4881], [3.2662, 1.9314, 10.7296], [-0.0103, -0.0702, 12.2858], [6.4261, 3.7442, 0.0727], [0.0152, -3.732, 0.5717], [6.4576, -0.018, 1.7363], [6.4823, 3.7387, 3.5263], [0.0551, -3.7315, 3.5455], [6.4903, 0.0492, 5.2673], [6.4828, 3.7457, 6.9912], [0.0519, -3.7449, 6.9222], [6.4691, -0.0018, 8.7794], [6.4337, 3.7627, 10.4913], [0.0045, -3.7666, 9.8666], [6.503, -0.0388, 12.2912], [8.0238, -5.5051, 0.1035], [0.9015, -1.5136, 0.0633], [4.1343, -4.1286, 0.162], [5.7865, -5.7511, 1.7629], [2.0077, -3.427, 1.874], [5.2896, -2.2417, 1.8487], [8.0213, -5.5506, 3.4915], [0.8764, -1.4728, 3.4877], [4.1322, -4.1672, 3.5058], [5.8144, -5.645, 5.2438], [2.0243, -3.3698, 5.2689], [5.1122, -2.1622, 5.2487], [8.0001, -5.5661, 7.0232], [0.8414, -1.49, 7.0395], [4.1398, -4.1579, 7.0052], [5.7796, -5.6325, 8.8175], [2.0938, -3.3538, 8.6991], [5.1264, -2.1692, 8.739], [8.036, -5.5169, 10.4643], [0.8426, -1.5096, 10.4537], [4.0543, -4.1151, 10.5251], [5.864, -5.4312, 12.2897], [0.545, -3.5676, 12.2308], [5.126, -2.2742, 12.2827], [4.764, -0.0421, -0.004], [7.2795, -1.5194, 0.0342], [0.9176, -9.7675, -0.0471], [2.6003, 0.1572, 1.805], [8.6001, -3.2899, 1.79], [1.9379, -7.7974, 1.7206], [4.8084, 0.037, 3.5135], [7.3457, -1.4654, 3.578], [0.8858, -9.7222, 3.5903], [2.5888, -0.0665, 5.2658], [8.4421, -3.4057, 5.2817], [2.0061, -7.8083, 5.2957], [4.7907, 0.0599, 7.0202], [7.2855, -1.4885, 6.9728], [0.8992, -9.729, 6.9816], [2.5692, 0.0386, 8.7483], [8.5408, -3.3077, 8.7319], [2.0745, -7.859, 8.8356], [4.7834, 0.0439, 10.5357], [7.247, -1.5351, 10.4957], [0.8857, -9.7522, 10.5456], [2.5562, -0.0758, 12.2181], [8.4513, -3.3894, 12.2713], [1.8419, -7.7469, 12.2471], [1.5944, -5.4861, -0.0493], [4.0572, -7.0983, -0.1331], [7.442, 1.4595, 0.026], [9.0542, -0.1684, 1.7599], [5.1986, 2.2015, 1.7168], [8.3555, 3.4966, 1.7721], [1.5466, -5.6298, 3.5433], [4.0778, -7.1195, 3.5218], [7.3917, 1.4787, 3.462], [9.042, 0.01, 5.2888], [5.2777, 2.2422, 5.2652], [8.4182, 3.4232, 5.2519], [1.5553, -5.6151, 7.05], [4.1147, -7.08, 7.0186], [7.3895, 1.4832, 7.0544], [9.0168, -0.2109, 8.7527], [5.2617, 2.2619, 8.8131], [8.3028, 3.5005, 8.7693], [1.5436, -5.531, 10.5146], [4.0959, -7.0273, 10.707], [7.4435, 1.4482, 10.5235], [9.0397, -0.404, 12.2566], [5.3391, 2.2016, 12.2737], [8.0172, 3.6371, 12.2841]]}}, "notes_on_the_results": {"doubts": ["Hop 2's Vineyard prefactor from form 2 is 0.0051 THz, about a hundredfold or more from our hops' median. With thermal expansion, as used, that hop's prefactor from that form is 0.17 THz. We haven't tested whether the harmonic approximation holds there, so the rates or diffusion that rest on it, in r²SCAN, PBEsol and RPBE, may be far off.", "Form 3 holds over 30% of these defects in PBEsol, and its entropy is unsure, as it may not be a minimum. So the defect's own diffusion coefficient there may be severalfold off."]}}, "along c": {"the hops in one period of r²SCAN's route, each in some orientation and sense": [1, 1], "limiting hop": {"r²SCAN": 1, "PBEsol": 1, "RPBE": 1}, "migration barrier, eV": {"r²SCAN": 0.01, "PBEsol": 0.05, "RPBE": 0.01, "spread": "0.05 eV"}, "activation energy, with its formation, eV": {"r²SCAN": 1.47, "PBEsol": 1.81, "RPBE": 1.33, "spread": "0.48 eV, or 32% of their mean size"}, "r²SCAN migration volume": -1.0, "rates": {"r²SCAN unstable mode, i THz": 0.6, "r²SCAN Vineyard prefactor from form 1, in the fixed cell, THz": 4.5, "prefactor with thermal expansion, as used, THz": 2.3, "prefactor in a method with another limiting hop or lowest form, from r²SCAN's vibrations of those, with thermal expansion, as used, THz": {"PBEsol": 0.076, "RPBE": 0.076}, "log10 of the passages over one such saddle each way, per second, over the number of defects in the lowest form": {"100 °C": {"r²SCAN": 12.2, "PBEsol": 10.2, "RPBE": 10.8, "spread": 2.0}, "300 °C": {"r²SCAN": 12.2, "PBEsol": 10.4, "RPBE": 10.8, "spread": 1.8}, "400 °C": {"r²SCAN": 12.3, "PBEsol": 10.5, "RPBE": 10.8, "spread": 1.8}}}, "log10 of the defect's own diffusion coefficient at 300 °C, in cm²/s": {"r²SCAN": -4.3, "PBEsol": -5.0, "RPBE": -4.4}, "doubts": ["Some of these results are doubtful; see the notes after them."], "limiting saddle, in r²SCAN": {"moving atoms": [{"element": "Si", "off the straight line": 0.0, "neighbours": {"Pd": "3 at 2.41, 3 at 2.47"}, "Bader charge": 0.84, "Bader volume": 12.2}, {"element": "Si", "off the straight line": 0.0, "neighbours": {"Pd": "3 at 2.35, 3 at 2.64"}, "Bader charge": 0.87, "Bader volume": 12.5}], "structure": {"elements, in order": "Si35Pd72", "positions": [[6.4545, -3.7383, 0.0517], [3.2497, -5.5628, 1.7252], [3.2356, -1.8682, 3.3452], [6.4694, -3.7287, 3.5116], [3.2389, -5.5928, 5.2518], [3.2356, -1.8683, 7.5756], [6.4732, -3.7326, 6.9672], [3.2488, -5.5784, 8.7728], [3.2356, -1.8682, 12.5415], [6.4436, -3.749, 10.4604], [3.2226, -5.5925, 12.2487], [-0.0001, -7.4726, 0.0496], [3.2458, 1.8546, 0.0517], [0.029, -0.0332, 1.7252], [0.0, -7.4725, 3.489], [3.23, 1.8626, 3.5116], [0.0083, -0.0085, 5.2518], [0.0, -7.4725, 6.9787], [3.2315, 1.8678, 6.9671], [0.016, -0.0246, 8.7728], [-0.0001, -7.4726, 10.4622], [3.2605, 1.8503, 10.4604], [0.0168, 0.0053, 12.2488], [6.4713, 3.7362, -0.0184], [0.0065, -3.7208, 0.0516], [6.4281, -0.0086, 1.7253], [6.4713, 3.7362, 3.5204], [0.0075, -3.7383, 3.5119], [6.4597, -0.0031, 5.2518], [6.4713, 3.7362, 6.9962], [0.0023, -3.7397, 6.967], [6.442, -0.0016, 8.7727], [6.4713, 3.7362, 10.5305], [0.0028, -3.7059, 10.4604], [6.4675, -0.0173, 12.2487], [7.9921, -5.6327, -0.0097], [1.0457, -1.4571, -0.055], [3.9745, -3.9702, -0.0549], [5.7523, -5.4872, 1.7098], [1.8116, -3.4645, 1.7988], [5.3299, -2.3031, 1.7988], [7.9817, -5.6542, 3.4835], [0.902, -1.4421, 3.5031], [4.0335, -4.1021, 3.503], [5.7704, -5.5189, 5.2584], [1.8258, -3.4578, 5.2319], [5.3178, -2.2947, 5.2319], [7.99, -5.6485, 7.0097], [0.9342, -1.4515, 7.0093], [4.0256, -4.0696, 7.0095], [5.7585, -5.5207, 8.7754], [1.7703, -3.506, 8.709], [5.3866, -2.3182, 8.709], [7.9854, -5.6277, 10.5138], [1.0176, -1.4418, 10.5318], [3.9754, -4.0023, 10.5316], [5.7552, -5.5446, 12.2562], [1.6559, -3.5822, 12.2523], [5.5098, -2.3794, 12.2524], [4.6867, -0.1772, -0.0549], [7.3761, -1.4377, 0.0384], [0.7926, -9.7064, 0.0384], [2.5651, 0.1629, 1.7987], [8.3598, -3.438, 1.7656], [2.033, -7.8543, 1.7656], [4.7713, -0.0603, 3.5031], [7.3841, -1.433, 3.5035], [0.7846, -9.7019, 3.5034], [2.5638, 0.1483, 5.2319], [8.3509, -3.4421, 5.2406], [2.0409, -7.8599, 5.2406], [4.747, -0.0835, 7.0093], [7.3842, -1.433, 6.9797], [0.7845, -9.7017, 6.9796], [2.5498, 0.2196, 8.709], [8.3587, -3.4331, 8.7323], [2.0295, -7.8578, 8.7322], [4.7138, -0.1606, 10.5317], [7.3813, -1.4372, 10.4717], [0.7896, -9.7022, 10.4718], [2.5412, 0.3569, 12.2524], [8.3957, -3.3979, 12.2593], [1.9805, -7.8434, 12.2593], [1.5382, -5.6692, 0.0383], [4.1176, -7.0755, -0.0097], [7.3043, 1.4992, -0.0097], [9.0212, 0.0837, 1.7657], [5.1114, 2.1209, 1.7099], [8.5502, 3.3661, 1.7098], [1.5383, -5.6783, 3.5036], [4.1414, -7.0737, 3.4836], [7.2908, 1.519, 3.4836], [9.022, 0.0931, 5.2406], [5.1298, 2.1523, 5.2584], [8.5135, 3.3666, 5.2584], [1.5382, -5.6785, 6.9795], [4.1323, -7.0695, 7.0096], [7.2917, 1.509, 7.0096], [9.0259, 0.0821, 8.7322], [5.1371, 2.1427, 8.7753], [8.5185, 3.3775, 8.7753], [1.536, -5.674, 10.4718], [4.1166, -7.0839, 10.5138], [7.312, 1.5026, 10.5138], [9.0378, 0.0323, 12.2593], [5.1597, 2.1521, 12.2562], [8.4989, 3.3924, 12.2562]]}}, "notes_on_the_results": {"doubts": ["Hop 1's Vineyard prefactor from form 2 is 0.028 THz, about a hundredfold or more from our hops' median. With thermal expansion, as used, that hop's prefactor from that form is 0.076 THz. We haven't tested whether the harmonic approximation holds there, so the rates or diffusion that rest on it, in r²SCAN, PBEsol and RPBE, may be far off.", "Form 3 holds over 30% of these defects in PBEsol, and its entropy is unsure, as it may not be a minimum. So the defect's own diffusion coefficient there may be severalfold off."]}}}, "for reference, copper's vacancy, calculated alike": {"migration barrier, eV": {"r²SCAN": 0.81, "PBEsol": 0.82, "RPBE": 0.69}, "activation energy, with its formation, eV": {"r²SCAN": 1.96, "PBEsol": 2.07, "RPBE": 1.68}}, "doubts": ["Some of these results are doubtful; see the notes after them."], "notes_on_the_results": {"doubts": ["The potential's search left paths untried or unsettled that might be lower in the basal plane.", "The crystal distorts easily: one vacancy or antisite can shift half of the bulk cell's atoms by about 0.08 Å or more, so its defects' energies and entropies may depend on the cell more than most crystals' do.", "The perfect crystal is close to unstable: its cell's softest vibration, of 0.4 THz, goes to 0.8i THz when its lengths grow by 1%. So its harmonic entropies and prefactors, and the numbers of defects and rates that rest on them, may be off tenfold or more."]}, "run_times": ["r²SCAN relaxation of the crystal, and its stresses in each functional, in our DFT code (9 atoms): 95 s on 16 vCPUs (AMD EPYC).", "r²SCAN relaxation in our DFT code, 3 runs (107 to 108 atoms): 14 to 251 s each on 16 vCPUs (AMD EPYC).", "r²SCAN single point, with a search for lower electronic states, in our DFT code, 5 runs (107 to 108 atoms): 22 to 30 s each on one H200.", "PBEsol single point, with a search for lower electronic states, in our DFT code, 6 runs (107 to 108 atoms): 15 to 23 s each on one H200.", "RPBE single point, with a search for lower electronic states, in our DFT code, 6 runs (107 to 108 atoms): 16 to 22 s each on one H200.", "r²SCAN vibrations in our DFT code, 5 runs (107 to 108 atoms): 31 to 1,533 s each on one H200.", "search for forms and paths on a learned potential (107 atoms): 2,002 s on 16 vCPUs (AMD EPYC).", "r²SCAN single points on proposed structures in our DFT code, 2 runs (107 atoms): 126 to 378 s each on 16 vCPUs (AMD EPYC).", "r²SCAN relaxation in our DFT code, 3 runs (107 atoms): 12 to 19 s each on one H200.", "r²SCAN climbing-image elastic band in our DFT code, 2 runs (107 atoms): 1,605 to 1,933 s each on 16 vCPUs (AMD EPYC).", "r²SCAN climbing-image elastic band in our DFT code (107 atoms): 35 s on one H200.", "r²SCAN single point, with a search for lower electronic states, in our DFT code (107 atoms): 23 s on one H100."]}